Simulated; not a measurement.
{"property": "segregation of a dopant, solute or vacancy to a planar fault", "host": "GaAs", "host_structure": "zinc-blende", "fault": "coherent twin boundary on (1 1 1)", "guest": "Sb on a site of Ga, neutral", "series": ["Guests on sites of Ga at the coherent twin boundary on (1 1 1) in zinc-blende GaAs"], "definition": "A segregation energy is that of the cell with the guest at a site, less that with it at the reference, 7.8 Å from the fault's middle. A negative one means that the fault binds the guest. The twin is a rotated one, which keeps the crystal's polarity. The record is for this charge alone, which needn't be the stable one.", "method": "r²SCAN in VASP 6.6.1, with plane waves and PAW, in a fixed periodic cell of 240 sites, in which the faults lie 16 Å apart and the guest 13.9 Å from its images. The learned potential PET-MAD, which knows no charge, relaxed 20 starts, with the guest or its neighbours pushed off each site. r²SCAN relaxed every atom, from each ideal site, and from six pushes of the guest or a neighbour, shaken and without symmetry. It took the PAW files As, Ga and Sb_GW, and our own optimiser moved the atoms. Any Bader charges are critic2's, on VASP's grid, and any moments are within the PAW spheres. The plane waves had a cutoff of 350 eV, with Gaussian smearing of 0.01 eV, and energies are taken to zero width. The k-mesh was 2×2×1, shifted off Γ. Each final structure was run with and without spin, unless it had closed shells and a gap of over 0.4 eV, and the lower state kept. HSE06 and PBEsol repeated the main sites as single points on r²SCAN's structures, at 350 and 350 eV. The structures were scaled by 1.002 for PBEsol, which brings the pure host to that functional's own volume. HSE06 began from r²SCAN's spin, at the one k-point (¼, ¼, ¼) and with a coarser grid for the orbitals, and its energies add r²SCAN's change from those to its own mesh and grid. There is no spin–orbit coupling, and no vibration or temperature. Neighbours are listed out to 3.00 Å, or to 1.22 times the nearest one's distance if that is more. The clean fault's and the perfect crystal's values are from smaller cells, with their own meshes and cutoffs.", "known_errors": "No segregation energy has been checked against a measurement. Wider or longer cells moved ten guests' energies by 0.003 eV (3%) on average, and at most by 0.019. A search with about three times the starts, and harder shakes, changed one of 32 cases drawn at random by over 0.01 eV: an interstitial H, by 0.08. None of those guests had a lone pair. Any checks and tests that are quoted were made in another program, our DFT code, on like cells. On 33 cases in semiconductors, the two programs' segregation energies differed on average by 0.005 eV (2%) in r²SCAN and 0.004 (2%) in HSE06, and at most by 0.04 of 1.5 eV.", "segregation_energy_on_the_site_nearest_the_fault's_middle_eV": {"r2SCAN": -0.082, "HSE06": -0.074, "PBEsol": -0.077}, "agreement": "The methods agree on the sign. They span 0.008, or 10% of their mean size.", "lowest_site_near_the_fault": {"height_ang": 2.05, "segregation_energy_eV": {"r2SCAN": -0.19, "HSE06": -0.18, "PBEsol": -0.182}}, "sites": [{"height_ang": -1.23, "segregation_energy_eV": {"r2SCAN": -0.082, "HSE06": -0.074, "PBEsol": -0.077}, "r2SCAN": {"without_the_guest": {"stacking": "hexagonal", "neighbours_ang": "3 As at 2.458, 1 As at 2.469"}, "neighbours_ang": "3 As at 2.736, 1 As at 2.785", "move_off_the_site_ang": 0.05, "bader_charge_e": 0.6, "gap_on_a_mesh_that_misses_the_band_edges_eV": 0.69}}, {"height_ang": 2.05, "segregation_energy_eV": {"r2SCAN": -0.19, "HSE06": -0.18, "PBEsol": -0.182}, "r2SCAN": {"without_the_guest": {"stacking": "cubic", "neighbours_ang": "4 As at 2.455"}, "neighbours_ang": "1 As at 2.736, 2 As at 2.752, 1 As at 2.756", "move_off_the_site_ang": 0.07, "bader_charge_e": 0.6, "gap_on_a_mesh_that_misses_the_band_edges_eV": 0.8}}, {"height_ang": -4.51, "segregation_energy_eV": {"r2SCAN": 0.017}, "r2SCAN": {"without_the_guest": {"stacking": "cubic", "neighbours_ang": "4 As at 2.456"}, "neighbours_ang": "3 As at 2.741, 1 As at 2.749", "move_off_the_site_ang": 0.01, "bader_charge_e": 0.6, "gap_on_a_mesh_that_misses_the_band_edges_eV": 0.69}}, {"height_ang": 5.33, "segregation_energy_eV": {"r2SCAN": 0.003}, "r2SCAN": {"without_the_guest": {"stacking": "cubic", "neighbours_ang": "4 As at 2.456"}, "neighbours_ang": "3 As at 2.737, 1 As at 2.765", "move_off_the_site_ang": 0.03, "bader_charge_e": 0.6, "gap_on_a_mesh_that_misses_the_band_edges_eV": 0.68}}, {"height_ang": -7.79, "role": "the reference", "stands_at_eV": 0.0, "r2SCAN": {"without_the_guest": {"stacking": "cubic", "neighbours_ang": "4 As at 2.456"}, "neighbours_ang": "3 As at 2.738, 1 As at 2.764", "move_off_the_site_ang": 0.03, "bader_charge_e": 0.6, "gap_on_a_mesh_that_misses_the_band_edges_eV": 0.69}}], "change_in_the_fault's_energy_for_each_percent_of_those_sites_mJ_per_m2": {"about": "It's an estimate for dilute guests spread at random, with no segregation. One part sums the energies on the 3 atomic planes of Ga nearest the fault, and is uncertain by about 0.2, from the reference alone. The other is from the fault's own stress, as each per cent changes the lattice by +0.156%, taken as alike along all axes.", "r2SCAN": -2.4, "its_parts": {"from_the_sites": -2.9, "from_the_lattice": 0.6}}, "relaxation_volume_at_the_reference_from_the_cell's_pressure_r2SCAN_ang3": 21.3, "clean_fault_r2SCAN": {"energy_mJ_per_m2": 24.1, "expansion_along_the_normal_ang": 0.014, "volume_for_each_site_ang3": 22.83}, "perfect_crystal_r2SCAN": {"space_group": "F-43m (216)", "unstrained_cell_to_which_the_indices_refer": {"a_ang": 5.672, "b_ang": 5.672, "c_ang": 5.672, "alpha": 90.0, "beta": 90.0, "gamma": 90.0}, "bulk_modulus_at_fixed_shape_and_sites_GPa": 74, "unstrained_gap_on_its_own_denser_mesh_eV": 0.98}, "structures_r2SCAN": {"about": "The atoms are those nearest the guest, in Å from it, with z along the fault's normal.", "cell_ang": [[12.032, -6.947, 0.0], [0.0, 13.893, 0.0], [0.0, 0.0, 32.775]], "at_a_height_of_-1.23_ang": ["Sb 0.000 0.000 0.000", "As -2.215 1.282 -0.966", "As 2.215 1.282 -0.966", "As 0.000 -2.559 -0.968", "As 0.000 0.003 2.785", "Ga 0.001 -2.363 3.316", "Ga -2.034 -3.529 -0.041", "Ga 4.074 0.006 -0.040", "Ga 2.034 -3.530 -0.041", "Ga -4.073 0.006 -0.040", "Ga 2.049 1.186 3.317", "Ga 2.040 3.529 -0.040", "Ga -2.049 1.186 3.317", "Ga -2.041 3.529 -0.041", "Ga 2.037 1.178 -3.394", "Ga 0.000 -2.352 -3.395", "Ga -2.037 1.178 -3.394"], "at_the_reference": ["Sb 0.000 0.000 0.000", "As 2.221 1.284 -0.956", "As 0.000 -2.566 -0.957", "As -2.221 1.284 -0.956", "As 0.002 0.002 2.764", "Ga -2.037 -3.524 -0.026", "Ga -4.070 -0.001 -0.026", "Ga 4.071 -0.001 -0.026", "Ga 2.038 -3.524 -0.026", "Ga 2.034 3.527 -0.025", "Ga -2.033 3.528 -0.026", "Ga -2.044 -1.179 3.322", "Ga 2.048 -1.180 3.322", "Ga 0.001 2.365 3.322", "Ga 2.037 1.177 -3.381", "Ga 0.000 -2.353 -3.381", "Ga -2.038 1.178 -3.380"]}, "run_times": ["r²SCAN relaxation of the perfect crystal, in VASP (2 atoms): 119 s on 16 vCPUs (AMD EPYC).", "r²SCAN relaxation of a fault, with single points of it and of the perfect crystal, in VASP (20 atoms): 1,407 s on 32 vCPUs (AMD EPYC).", "a search of a guest's sites and forms on the learned potential PET-MAD (240 atoms): 113 s on 16 vCPUs (AMD EPYC).", "r²SCAN runs of the wide cell without a guest, in VASP, 2 runs (240 atoms): 840 to 3,618 s each on 32 vCPUs (AMD EPYC).", "r²SCAN relaxation and single point of a guest at one site, in VASP, 35 runs (240 atoms): 3,271 to 8,844 s each on 32 vCPUs (AMD EPYC, Intel Xeon).", "HSE06 single points on r²SCAN's structures, in VASP, 3 runs (240 atoms): 5,382 to 7,958 s each on 32 vCPUs (AMD EPYC).", "PBEsol search for the perfect crystal's volume, in VASP (2 atoms): 22 s on 16 vCPUs (Intel Xeon).", "PBEsol single points on r²SCAN's structures, in VASP, 3 runs (240 atoms): 352 to 584 s each on 32 vCPUs (AMD EPYC, Intel Xeon)."]}